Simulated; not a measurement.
{"series": "Paramagnetic pairs with an interstitial O in α-Al₂O₃, at the charge +1", "what_changes": "its partner (a small v is a vacancy)", "about": "These values are gathered from the members' own records, and the series may have further members that aren't given here. A pair of members is compared in the methods that have both. The methods disagree on it if two put it in opposite orders, each by more than any stated margin, and it's otherwise too close to tell if one is within that margin. Signs are counted likewise. A percentage is null where the mean size is within the margin. Agreement between methods doesn't show that they're right.", "quantities": [{"quantity": "the principal hyperfine coupling of ²⁷Al, for the shell and along the axis where it's largest in HSE06, in MHz", "methods_and_checks": ["These are calculated by DFT in VASP, in HSE06, a dielectric-dependent PBE0, r²SCAN and PBEsol, all at HSE06's static structure, with no spin–orbit coupling. Even in the hybrids, a small isotropic part can be off by tens of per cent or more for that reason, as each record's tests on radicals show. Each cell has one k-point. For the same spin density a coupling goes as 1/S. Against measured couplings, HSE06's median error in size was 7% for nuclei other than transition-metal guests' own, which passed our check, and 39% for those, which missed it: d³ and d⁵ ions were too small, and the d⁷ and d⁸ ions of Co, Ni and Cu too large."], "members": [{"member": "Ga_Al, S = 1/2", "HSE06": -19.2, "DD-PBE0": -20.4, "r²SCAN": -17.5, "PBEsol": -12.9}, {"member": "La_Al, S = 1/2", "HSE06": -17.7, "DD-PBE0": -18.8, "r²SCAN": -16.1, "PBEsol": -11.9}, {"member": "O_i, S = 1/2", "HSE06": -21.6, "DD-PBE0": -22.7, "r²SCAN": -20.9, "PBEsol": -17.7}, {"member": "Y_Al, S = 1/2", "HSE06": -18.9, "DD-PBE0": -20.0, "r²SCAN": -17.1, "PBEsol": -13.1}], "agreement": {"margin": 1.0, "all methods": {"on_each_member's_sign": {"agree": 4, "disagree": 0}, "on_each_pair's_order": {"agree": 3, "disagree": 0, "too_close_to_tell": 3}}, "DD-PBE0 against HSE06": {"on_each_member's_sign": {"agree": 4, "disagree": 0}, "on_each_pair's_order": {"agree": 5, "disagree": 0, "too_close_to_tell": 1}, "mean_difference": -1.12, "mean_absolute_difference_as_percent_of_the_mean_size": 5.8, "mean_absolute_difference_in_changes_between_members_as_percent_of_their_mean_size": 2.5}, "r²SCAN against HSE06": {"on_each_member's_sign": {"agree": 4, "disagree": 0}, "on_each_pair's_order": {"agree": 4, "disagree": 0, "too_close_to_tell": 2}, "mean_difference": 1.45, "mean_absolute_difference_as_percent_of_the_mean_size": 7.5, "mean_absolute_difference_in_changes_between_members_as_percent_of_their_mean_size": 28.3}, "PBEsol against HSE06": {"on_each_member's_sign": {"agree": 4, "disagree": 0}, "on_each_pair's_order": {"agree": 4, "disagree": 0, "too_close_to_tell": 2}, "mean_difference": 5.45, "mean_absolute_difference_as_percent_of_the_mean_size": 28.2, "mean_absolute_difference_in_changes_between_members_as_percent_of_their_mean_size": 60.0}}}, {"quantity": "the principal hyperfine coupling of ¹⁷O, for the shell and along the axis where it's largest in HSE06, in MHz", "methods_and_checks": ["These are calculated by DFT in VASP, in HSE06, a dielectric-dependent PBE0, r²SCAN and PBEsol, all at HSE06's static structure, with no spin–orbit coupling. Even in the hybrids, a small isotropic part can be off by tens of per cent or more for that reason, as each record's tests on radicals show. Each cell has one k-point. For the same spin density a coupling goes as 1/S. Against measured couplings, HSE06's median error in size was 7% for nuclei other than transition-metal guests' own, which passed our check, and 39% for those, which missed it: d³ and d⁵ ions were too small, and the d⁷ and d⁸ ions of Co, Ni and Cu too large."], "members": [{"member": "Ga_Al, S = 1/2", "HSE06": -238.0, "DD-PBE0": -255.0, "r²SCAN": -244.0, "PBEsol": -178.0}, {"member": "La_Al, S = 1/2", "HSE06": -224.0, "DD-PBE0": -242.0, "r²SCAN": -221.0, "PBEsol": -158.0}, {"member": "O_i, S = 1/2", "HSE06": -250.0, "DD-PBE0": -267.0, "r²SCAN": -256.0, "PBEsol": -186.0}, {"member": "Y_Al, S = 1/2", "HSE06": -226.0, "DD-PBE0": -243.0, "r²SCAN": -224.0, "PBEsol": -161.0}], "agreement": {"margin": 1.0, "all methods": {"on_each_member's_sign": {"agree": 4, "disagree": 0}, "on_each_pair's_order": {"agree": 5, "disagree": 0, "too_close_to_tell": 1}}, "DD-PBE0 against HSE06": {"on_each_member's_sign": {"agree": 4, "disagree": 0}, "on_each_pair's_order": {"agree": 5, "disagree": 0, "too_close_to_tell": 1}, "mean_difference": -17.2, "mean_absolute_difference_as_percent_of_the_mean_size": 7.4, "mean_absolute_difference_in_changes_between_members_as_percent_of_their_mean_size": 3.3}, "r²SCAN against HSE06": {"on_each_member's_sign": {"agree": 4, "disagree": 0}, "on_each_pair's_order": {"agree": 6, "disagree": 0}, "mean_difference": -1.75, "mean_absolute_difference_as_percent_of_the_mean_size": 1.8, "mean_absolute_difference_in_changes_between_members_as_percent_of_their_mean_size": 38.9}, "PBEsol against HSE06": {"on_each_member's_sign": {"agree": 4, "disagree": 0}, "on_each_pair's_order": {"agree": 6, "disagree": 0}, "mean_difference": 63.8, "mean_absolute_difference_as_percent_of_the_mean_size": 27.2, "mean_absolute_difference_in_changes_between_members_as_percent_of_their_mean_size": 21.1}}}]}